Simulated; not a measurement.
{"material": "P4/nmm AgLaOS(001) on P-3m1 Ba₃MgNb₂O₉(01-11)", "family": "junctions of semiconductors and insulators", "design": {"substrate": "Ba3MgNb2O9", "film": "AgLaOS", "fit": 1}, "method": "One abrupt interface between two stoichiometric slabs in vacuum, at 0 K, with the film strained to the substrate. Each crystal was relaxed beforehand in r²SCAN+rVV10 in VASP. The learned potential PET-MAD ranked its faces and endings, and with D3 chose the arrangement, and but for a ferromagnet set the film's thinning and inner displacements and each slab's far face, which DFT holds as they are. r²SCAN+rVV10 in our DFT code (PAW, 480 eV, dipole correction) relaxed up to 6 Å on each side of the interface, and the same atoms of each slab alone, for up to three pairs of endings. The values are those of the pair with the highest work of separation less what its two cuts cost in the potential. Band edges are those of the unstrained bulk crystals in HSE06, plus any spin–orbit shift from r²SCAN in VASP, lined up by the atoms' potentials in each slab's middle, and followed to the interface along any field there.", "check_against_measurements": {"summary": "The valence offsets were compared with published measurements on 103 pairs, whatever face was measured, and the conduction offsets on 40, many of them derived from measured gaps. They were 0.91 and 0.93 eV off (root mean square). Half of the valence offsets were within 0.38 eV, but 19 missed by over 1 eV, and the worst by 3.9 eV. Sorted afterwards, those with a face that is said to be made neutral by a partly filled plane, or with a warning of a field, did no better than predicting no change, and those with a gap of over 6 eV were about 1.2 eV off. The work and the dipole are unchecked. About a fifth of the library was added after this comparison: most of its magnets, ordered alloys and semimetals, every crystal of over 24 atoms, and those with Pr, Nd or a noble gas.", "properties": {"valence offset": {"bar": "missed, with a mean error in a change of 0.92 eV, against a bar of 0.35 and 1.76 for predicting no change", "least_change_taken_as_resolved": "0.95 eV"}, "conduction offset": {"bar": "missed, with a mean error in a change of 0.70 eV, against a bar of 0.35 and 1.42 for predicting no change", "least_change_taken_as_resolved": "0.95 eV"}}}, "warnings": ["Nothing tests whether the two crystals would react, or whether this interface could be grown. Other faces, endings or oxygen contents can give very different values."], "caution": "Some of these results are doubtful; see the notes after them.", "substrate": {"formula": "Ba3MgNb2O9", "space_group": "P-3m1", "lattice_lengths_A": [5.762, 5.762, 7.072], "face": "(01-11)", "cells_in_the_ending": 1, "outer_planes_before_relaxing": "Ba₃O₃, MgNb₂O₆ at 2.1 Å", "hse06_gap_eV": 4.26, "spin_orbit_coupling_included": true, "bare_ionisation_energy_eV": 4.79, "bare_electron_affinity_eV": 0.53}, "film": {"formula": "AgLaOS", "space_group": "P4/nmm", "lattice_lengths_A": [4.052, 4.052, 9.009], "face": "(001)", "cells_in_the_ending": 1, "outer_planes_before_relaxing": "Ag, S at 1.7 Å", "hse06_gap_eV": 2.39, "spin_orbit_coupling_included": true, "bare_ionisation_energy_eV": 4.8, "bare_electron_affinity_eV": 2.4}, "fit": "3 cells of AgLaOS(001) on 1 of Ba₃MgNb₂O₉(01-11), with [110] along [2-1-10], in 49.9 Å² and 123 atoms; the film is strained by +0.7% and +0.5% in the plane and −0.6% along its normal", "values": {"valence_offset_eV": 1.84, "conduction_offset_eV": -0.03, "work_of_separation_J_per_m2": 1.31, "shortest_distance_across_A": 2.16, "interface_dipole_eV": 1.85, "alignment": "between types I and II, as the two conduction edges are nearly level"}, "standard_errors": {}, "definitions": {"valence_offset_eV": "The film's valence edge less the substrate's.", "conduction_offset_eV": "The film's conduction edge less the substrate's.", "work_of_separation_J_per_m2": "The energy to part the interface into two relaxed slabs, with the film still strained.", "shortest_distance_across_A": "The shortest distance between an atom of the substrate and one of the film.", "interface_dipole_eV": "How far joining raises the film's levels against the substrate's, from where a common vacuum level puts them."}, "search": ["the learned potential PET-MAD, with D3's dispersion, relaxed 32 placings of 2 pairs of endings, and has a work of separation of 1.33 J/m² for this one", "Ba₃MgNb₂O₉ ends, before relaxing and in one cell of its face, in Ba₃O₃, MgNb₂O₆ at 2.1 Å", "AgLaOS ends, before relaxing and in one cell of its face, in Ag, S at 1.7 Å"], "other_endings": ["in the same DFT with Ba₃MgNb₂O₉ ending in MgNb₂O₆, Ba₃O₃ at 2.1 Å, which ranks 0.09 J/m² behind: valence offset +1.53 eV, conduction offset −0.33 eV, dipole −0.97 eV and work of separation 1.21 J/m²"], "bonding": "shortest distance across 2.16 Å (Ag–O, the film's atom first); contacts within 1.17 times their covalent radii and 0.7 Å of both atoms' shortest: Ag–O 6.0 per nm² at 2.16–2.24 Å", "structure": {"cell_A": [[5.762, 0.0, 0.0], [2.881, 8.655, 0.0], [0.0, 0.0, 51.2]], "symbols": "Nb O O Mg O O O O Nb O Ba Ba Ba O O Nb O O Mg O O O O Nb O Ba Ba Ba O O Nb O O Mg O O O O Nb O Ba Ba Ba O O Nb O O Mg O O O O Nb O Ba Ba O Ba O Nb O O Mg O O O O Nb O Ba Ba O Ba O Ag S La O O La S Ag Ag S La O O La S Ag Ag S La O O La S Ag Ag S La O O La S Ag Ag S La O O La S Ag Ag S La O O La S Ag", "substrate_atoms": 75, "positions_from_the_learned_potential_A": [[5.76, 2.79, 6.93], [7.26, 7.09, 6.84], [4.26, 7.09, 6.84], [5.76, 8.62, 6.84], [1.43, 4.28, 6.82], [4.33, 4.28, 6.83], [1.38, 1.5, 6.83], [4.39, 1.5, 6.83], [2.88, 5.79, 6.95], [2.88, 5.71, 8.82], [5.76, 5.76, 8.76], [2.88, 2.84, 8.78], [2.88, 8.6, 8.77], [5.76, 2.85, 8.84], [5.76, 8.64, 8.92], [5.76, 8.55, 10.84], [4.36, 4.23, 10.89], [7.16, 4.23, 10.89], [2.88, 5.74, 10.91], [4.33, 1.42, 10.9], [1.43, 1.42, 10.9], [7.16, 7.24, 10.92], [4.36, 7.24, 10.92], [5.76, 2.92, 10.99], [5.76, 2.85, 12.88], [2.88, 2.86, 12.94], [2.88, 8.63, 12.94], [5.76, 5.75, 12.95], [5.76, 8.63, 12.94], [2.88, 5.76, 13.01], [2.88, 5.68, 14.93], [1.48, 1.37, 14.97], [4.28, 1.37, 14.97], [5.76, 2.86, 14.98], [4.32, 7.19, 14.98], [7.2, 7.19, 14.98], [4.28, 4.36, 14.99], [1.48, 4.36, 14.99], [2.88, 0.05, 15.03], [5.76, 8.62, 16.96], [2.88, 8.64, 17.02], [5.76, 5.75, 17.02], [2.88, 2.87, 17.02], [2.88, 5.75, 17.02], [5.76, 2.88, 17.09], [5.76, 2.8, 19.01], [7.24, 7.15, 19.05], [4.28, 7.15, 19.05], [5.76, 8.64, 19.06], [1.44, 4.32, 19.06], [4.32, 4.32, 19.06], [1.4, 1.48, 19.07], [4.36, 1.48, 19.07], [2.88, 5.83, 19.11], [2.88, 5.74, 21.04], [5.76, 5.77, 21.1], [2.88, 2.87, 21.09], [5.77, 2.87, 21.12], [2.88, 8.64, 21.09], [2.88, 0.02, 21.18], [5.76, 8.59, 23.12], [4.36, 4.25, 23.14], [7.15, 4.25, 23.16], [2.87, 5.75, 23.16], [4.34, 1.44, 23.15], [1.43, 1.44, 23.16], [7.15, 7.25, 23.17], [4.36, 7.26, 23.17], [5.75, 2.93, 23.17], [5.76, 2.87, 25.13], [2.85, 2.96, 25.16], [2.85, 8.5, 25.16], [2.91, 0.06, 25.12], [5.71, 5.76, 25.16], [2.96, 5.77, 25.19], [8.33, 8.35, 44.38], [4.01, 6.91, 43.2], [1.13, 1.15, 41.56], [8.33, 8.36, 40.38], [5.45, 8.36, 40.35], [4.01, 6.92, 39.14], [1.13, 1.15, 37.6], [8.33, 8.37, 35.88], [5.45, 8.37, 35.88], [4.01, 6.92, 34.15], [1.13, 1.15, 32.62], [8.33, 8.37, 31.42], [5.45, 8.37, 31.4], [4.01, 6.93, 30.2], [1.1, 1.09, 28.58], [5.65, 8.54, 27.32], [2.57, 2.58, 44.38], [4.01, 1.14, 43.2], [4.01, 4.04, 41.56], [2.57, 2.59, 40.38], [5.45, 2.59, 40.35], [4.01, 1.15, 39.14], [4.01, 4.03, 37.6], [2.57, 2.6, 35.88], [5.45, 2.6, 35.88], [4.01, 1.15, 34.15], [4.01, 4.04, 32.62], [2.57, 2.6, 31.41], [5.45, 2.6, 31.4], [4.01, 1.16, 30.21], [3.97, 3.97, 28.61], [5.57, 2.7, 27.34], [5.45, 5.47, 44.38], [6.89, 4.03, 43.2], [6.89, 6.92, 41.56], [5.45, 5.48, 40.38], [2.57, 5.48, 40.35], [6.89, 4.04, 39.14], [6.89, 6.92, 37.6], [5.45, 5.48, 35.88], [2.57, 5.48, 35.88], [6.89, 4.03, 34.15], [6.89, 6.92, 32.62], [5.45, 5.48, 31.42], [2.57, 5.48, 31.39], [6.89, 4.05, 30.2], [6.84, 6.89, 28.61], [2.7, 5.63, 27.35]], "relaxed_positions_A": [[5.76, 2.79, 6.93], [7.26, 7.09, 6.84], [4.26, 7.09, 6.84], [5.76, 8.62, 6.84], [1.43, 4.28, 6.82], [4.33, 4.28, 6.83], [1.38, 1.5, 6.83], [4.39, 1.5, 6.83], [2.88, 5.79, 6.95], [2.88, 5.71, 8.82], [5.76, 5.76, 8.76], [2.88, 2.84, 8.78], [2.88, 8.6, 8.77], [5.76, 2.85, 8.84], [5.76, 8.64, 8.92], [5.76, 8.55, 10.84], [4.36, 4.23, 10.89], [7.16, 4.23, 10.89], [2.88, 5.74, 10.91], [4.33, 1.42, 10.9], [1.43, 1.42, 10.9], [7.16, 7.24, 10.92], [4.36, 7.24, 10.92], [5.76, 2.92, 10.99], [5.76, 2.85, 12.88], [2.88, 2.86, 12.94], [2.88, 8.63, 12.94], [5.76, 5.75, 12.95], [5.76, 8.63, 12.94], [2.88, 5.76, 13.01], [2.88, 5.68, 14.93], [1.48, 1.37, 14.97], [4.28, 1.37, 14.97], [5.76, 2.86, 14.98], [4.32, 7.19, 14.98], [7.2, 7.19, 14.98], [4.28, 4.36, 14.99], [1.48, 4.36, 14.99], [2.88, 0.05, 15.03], [5.76, 8.62, 16.96], [2.88, 8.64, 17.02], [5.76, 5.75, 17.02], [2.88, 2.87, 17.02], [2.88, 5.75, 17.02], [5.76, 2.88, 17.09], [5.76, 2.8, 19.01], [7.24, 7.15, 19.05], [4.28, 7.15, 19.05], [5.76, 8.64, 19.06], [1.44, 4.32, 19.06], [4.32, 4.32, 19.06], [1.4, 1.48, 19.07], [4.36, 1.48, 19.07], [2.88, 5.83, 19.11], [2.88, 5.74, 21.03], [5.76, 5.77, 21.1], [2.88, 2.87, 21.09], [5.76, 2.88, 21.1], [2.88, 8.63, 21.1], [2.88, 0.02, 21.17], [5.75, 8.58, 23.12], [4.36, 4.25, 23.12], [7.15, 4.26, 23.15], [2.87, 5.75, 23.16], [4.34, 1.44, 23.14], [1.43, 1.44, 23.14], [7.15, 7.25, 23.16], [4.35, 7.26, 23.16], [5.75, 2.92, 23.17], [5.76, 2.87, 25.12], [2.85, 2.95, 25.17], [2.85, 8.5, 25.18], [2.9, 0.07, 25.11], [5.7, 5.75, 25.17], [2.96, 5.76, 25.2], [8.35, 8.37, 44.42], [4.03, 6.93, 43.25], [1.15, 1.17, 41.6], [8.35, 8.38, 40.42], [5.47, 8.38, 40.4], [4.03, 6.94, 39.18], [1.15, 1.17, 37.65], [8.35, 8.39, 35.92], [5.47, 8.39, 35.92], [4.03, 6.94, 34.19], [1.15, 1.17, 32.66], [8.35, 8.38, 31.45], [5.47, 8.39, 31.43], [4.04, 6.95, 30.22], [1.12, 1.11, 28.58], [5.65, 8.53, 27.31], [2.59, 2.6, 44.42], [4.03, 1.16, 43.25], [4.03, 4.06, 41.6], [2.59, 2.61, 40.42], [5.47, 2.61, 40.4], [4.03, 1.17, 39.18], [4.03, 4.05, 37.65], [2.59, 2.62, 35.92], [5.47, 2.62, 35.92], [4.03, 1.17, 34.19], [4.03, 4.06, 32.66], [2.59, 2.61, 31.45], [5.48, 2.62, 31.43], [4.04, 1.18, 30.23], [3.98, 4.0, 28.6], [5.57, 2.7, 27.35], [5.47, 5.49, 44.42], [6.91, 4.05, 43.25], [6.91, 6.94, 41.6], [5.47, 5.5, 40.42], [2.59, 5.5, 40.4], [6.91, 4.06, 39.18], [6.91, 6.94, 37.65], [5.47, 5.5, 35.92], [2.59, 5.5, 35.92], [6.91, 4.05, 34.19], [6.91, 6.94, 32.66], [5.47, 5.5, 31.46], [2.59, 5.5, 31.43], [6.92, 4.06, 30.22], [6.86, 6.91, 28.62], [2.7, 5.64, 27.34]], "largest_force_eV_per_A": 0.014}, "notes_on_the_results": {"known_limit": "An outer plane is only partly filled on AgLaOS(001) (which keeps Ag of a plane of Ag₂). Such a face's bare levels may be far from a real surface's, and so may the line-up where the crystals hardly bond. The comparison with measurements didn't count these among its partly filled polar planes. Where a line on other endings gives only their values, their warnings weren't printed. Such an ending may have a field, charge in its bands, next to no gap or rearranged atoms, as about half of those in a test of junctions did."}, "run_times": ["structure search with the learned potential PET-MAD and D3 (123 atoms): 325 s on 16 vCPUs (AMD EPYC).", "r²SCAN+rVV10 potentials and edges of a bulk crystal in our DFT code, 2 runs (8 to 15 atoms): 8 to 13 s each on 16 vCPUs (AMD EPYC, Intel Xeon).", "HSE06 band edges of a bulk crystal in our DFT code, 2 runs (8 to 15 atoms): 10 to 17 s each on 16 vCPUs (AMD EPYC, Intel Xeon).", "r²SCAN+rVV10 relaxation of a slab in our DFT code, 5 runs (48 to 123 atoms): 44 to 560 s each on 16 vCPUs (AMD EPYC, Intel Xeon).", "r²SCAN+rVV10 single point of a slab in our DFT code, 5 runs (48 to 123 atoms): 70 to 687 s each on 16 vCPUs (AMD EPYC, Intel Xeon)."]}